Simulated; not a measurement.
{"formula": "Y5Pt2As", "space_group": "I4/mcm", "property": "orbital make-up of the electronic states", "method": {"name": "r²SCAN, with Löwdin's projections of the states", "program": "our DFT code", "known_error": "In our tests on 61 crystals, our DFT code and VASP agreed within 0.05 eV on a centre and 1 point on a share nine times in ten, but another choice of orbitals often changes a share by 10 to 60% of itself, and typically moves a centre by 0.1 eV, or by 0.3 for an early metal's d and 0.7 for a metal's p."}, "notes": ["Our DFT code projects the states on free atoms' orbitals, made orthogonal by Löwdin's method, and our own script averages over energy, so counts and shares are approximate.", "A shell's centre is the mean energy of the middle 80% of its filled states, over all its element's atoms, and its marks are the means around their 10% and 90% points. Its count includes its share of the bonds, so a formally empty shell has one too.", "Energies are from the Fermi level, and states are counted down to −12 eV, or −17 for Y 4d, As 4s and As 4p. A shell may have gaps between its marks, so its centre is a mean and needn't be a level. Weight in a distant band can pull a mark far out, and the centre too.", "Densities of states are of both spins, and are converged to about 5%, except beside narrow peaks and in dips. Those at the Fermi level are averaged over about 0.1 eV, so beside a steep edge they take in its tail.", "The rest of the states lies in shells that aren't named, such as most elements' outer s, or in no orbital, as between the atoms. Most metals' empty p shells aren't projected on, so their neighbours' counts and shares take in part of that weight.", "The d shell of Y is wide enough to take in part of the neighbours' states, so its weight in the filled states and at the Fermi level can be too high.", "These states are calculated without spin–orbit coupling, which would split Pt 5d."], "values": {"filled_shells": {"Y 4d": {"electrons_per_atom": 2.0, "centre_eV": -2.18, "lower_mark_eV": -4.7, "upper_mark_eV": -0.2}, "Pt 5d": {"electrons_per_atom": 8.9, "centre_eV": -3.77, "lower_mark_eV": -4.5, "upper_mark_eV": -2.8}, "As 4s": {"electrons_per_atom": 1.6, "centre_eV": -11.1, "lower_mark_eV": -11.2, "upper_mark_eV": -10.0}, "As 4p": {"electrons_per_atom": 4.0, "centre_eV": -3.17, "lower_mark_eV": -4.3, "upper_mark_eV": -1.7}}, "states_at_the_fermi_level_per_eV_per_atom": 0.7, "mean_states_per_eV_per_atom_in_ranges_from_the_fermi_level": {"−1.5 to 0 eV": 0.64, "−0.3 to 0 eV": 0.73, "0 to 0.3 eV": 0.72, "0 to 1.5 eV": 0.95}, "shares_at_the_fermi_level_percent": {"Y 4d": 73, "Pt 5d": 5, "As 4p": 2, "the rest": 19}, "states_at_the_fermi_level_per_eV_per_atom_of_its_element": {"Y 4d": 0.82, "Pt 5d": 0.15, "As 4s": 0.018, "As 4p": 0.11}}, "structure": {"cell": {"a": 7.685, "c": 13.253}, "sites": [["Y", "4c", 0, 0, 0], ["Y", "16l", 0.1586, 0.6586, 0.1428], ["Pt", "8h", 0.3624, 0.8624, 0], ["As", "4a", 0, 0, 0.25]], "relaxed_in": "r²SCAN", "starting_structure": "a guess, made by putting other elements into a known structure and scaling its cell"}, "ground_state": {"method": "r²SCAN", "program": "our DFT code", "energy_above_hull_meV_per_atom": 88, "magnetic_order": "none"}, "notes_on_the_results": {"notes": ["Within 1.5 eV of the Fermi level the density of states, per eV and atom and averaged over about 0.1 eV, is highest (1.40) at +0.75 eV. Within 1.5 eV of the Fermi level it is lowest (0.25) at the lower end of that range."]}, "run_times": {"this_property": ["Our DFT code, r²SCAN single point with density of states (16 atoms, 6×6×6 k-mesh, 10×10×10 k-mesh for the density of states): 49 s on 16 vCPUs (Intel Xeon)."]}}